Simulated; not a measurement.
{"formula": "ZrNb3B4", "space_group": "Pmm2", "property": "orbital make-up of the electronic states", "method": {"name": "r²SCAN, with Löwdin's projections of the states", "program": "our DFT code", "known_error": "In our tests on 61 crystals, our DFT code and VASP agreed within 0.05 eV on a centre and 1 point on a share nine times in ten, but another choice of orbitals often changes a share by 10 to 60% of itself, and typically moves a centre by 0.1 eV, or by 0.3 for an early metal's d and 0.7 for a metal's p."}, "notes": ["Our DFT code projects the states on free atoms' orbitals, made orthogonal by Löwdin's method, and our own script averages over energy, so counts and shares are approximate.", "A shell's centre is the mean energy of the middle 80% of its filled states, over all its element's atoms, and its marks are the means around their 10% and 90% points. Its count includes its share of the bonds, so a formally empty shell has one too.", "Energies are from the Fermi level, and states are counted down to −17 eV. A shell may have gaps between its marks, so its centre is a mean and needn't be a level. Weight in a distant band can pull a mark far out, and the centre too.", "Densities of states are of both spins, and are converged to about 5%, except beside narrow peaks and in dips. Those at the Fermi level are averaged over about 0.1 eV, so beside a steep edge they take in its tail.", "The rest of the states lies in shells that aren't named, such as most elements' outer s, or in no orbital, as between the atoms. Most metals' empty p shells aren't projected on, so their neighbours' counts and shares take in part of that weight."], "values": {"filled_shells": {"Zr 4d": {"electrons_per_atom": 3.0, "centre_eV": -2.27, "lower_mark_eV": -6.4, "upper_mark_eV": -0.5}, "Nb 4d": {"electrons_per_atom": 4.1, "centre_eV": -2.56, "lower_mark_eV": -6.5, "upper_mark_eV": -0.6}, "B 2p": {"electrons_per_atom": 2.5, "centre_eV": -3.74, "lower_mark_eV": -7.7, "upper_mark_eV": -1.5}}, "states_at_the_fermi_level_per_eV_per_atom": 0.24, "mean_states_per_eV_per_atom_in_ranges_from_the_fermi_level": {"−1.5 to 0 eV": 0.51, "−0.3 to 0 eV": 0.31, "0 to 0.3 eV": 0.2, "0 to 1.5 eV": 0.27}, "shares_at_the_fermi_level_percent": {"Nb 4d": 69, "Zr 4d": 17, "B 2p": 10, "the rest": 4}, "states_at_the_fermi_level_per_eV_per_atom_of_its_element": {"Zr 4d": 0.33, "Nb 4d": 0.45, "B 2p": 0.048}}, "structure": {"cell": {"a": 3.183, "b": 3.341, "c": 8.965}, "sites": [["Zr", "1a", 0, 0, 0], ["Nb", "1b", 0, 0.5, 0.4984], ["Nb", "1c", 0.5, 0, 0.7034], ["Nb", "1d", 0.5, 0.5, 0.217], ["B", "1a", 0, 0, 0.3001], ["B", "1b", 0, 0.5, 0.7882], ["B", "1c", 0.5, 0, 0.4132], ["B", "1d", 0.5, 0.5, 0.8958]], "relaxed_in": "r²SCAN", "starting_structure": "a guess, made by putting other elements into a structure that a learned potential had relaxed, and scaling its cell"}, "ground_state": {"method": "r²SCAN", "program": "our DFT code", "energy_above_hull_meV_per_atom": 27, "magnetic_order": "none"}, "notes_on_the_results": {"notes": ["Within 1.5 eV of the Fermi level the density of states, per eV and atom and averaged over about 0.1 eV, is highest (0.75) at −0.80 eV. Within 1.5 eV of the Fermi level it is lowest (0.15) at +0.40 eV."]}, "run_times": {"this_property": ["Our DFT code, r²SCAN single point with density of states (8 atoms, 484 k-points, 3,360-point k-mesh for the density of states): 26 s on 16 vCPUs (AMD EPYC)."]}}